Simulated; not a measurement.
{"formula": "Ag3(PO4)2", "space_group": "P2_1/c", "property": "magnetic ground state among collinear orders", "method": {"name": "r²SCAN", "program": "dft", "known_error": "On insulators without a U in our tests, it told rightly whether a magnet has a net moment or is an antiferromagnet in 124 of 135, missed measured ordered moments by 0.4 μB on average, and gave an order to 9 of 22 that really have none. Its competing phases and elements may have used one too. Put on one zero, their energies agreed within 0.13 meV per atom in nine of ten, but about one magnetic run in fifty ended in another state."}, "notes": ["The moments are spins alone, and a site's is that within a sphere whose radius is about 0.4 of its atom's shortest bond.", "A label such as Ag1 counts that element's sites, in the structure's order."], "caution": "Some of these results are doubtful; see the notes after them.", "values": {"magnetic_order": "antiferromagnetic", "kind_of_order_is_decided_in_this_method": true, "net_moment_μB_per_formula_unit": 0.0, "site_moments_μB": {"Ag1": [0.32, -0.32], "Ag2": [0.39, -0.39], "O1": [0.13, -0.13]}, "list_of_orders": [{"order": "spins opposed in none of the Ag2–Ag2 pairs at 3.36 Å, all of the Ag1–Ag2 pairs at 3.57 Å, all at 3.77 Å and all at 3.89 Å", "energy_meV_per_magnetic_atom": 0}, {"order": "the ground state's order (spins opposed in none of the Ag2–Ag2 pairs at 3.36 Å, all of the Ag1–Ag2 pairs at 3.57 Å, none at 3.77 Å and all at 3.89 Å)", "energy_meV_per_magnetic_atom": 0.2}, {"order": "spins opposed in half of the Ag2–Ag2 pairs at 3.36 Å, 3/4 of the Ag1–Ag2 pairs at 3.57 Å, 3/4 at 3.77 Å and 3/4 at 3.89 Å", "energy_meV_per_magnetic_atom": 11.7}, {"order": "spins opposed in all of the Ag2–Ag2 pairs at 3.36 Å, half of the Ag1–Ag2 pairs at 3.57 Å, half at 3.77 Å and half at 3.89 Å", "energy_meV_per_magnetic_atom": 18.1}]}, "structure": {"cell": {"a": 5.083, "b": 9.978, "c": 8.27, "beta": 125.44}, "sites": [["Ag", "2a", 0, 0, 0], ["Ag", "4e", 0.2066, 0.1259, 0.6553], ["P", "4e", 0.3386, 0.6773, 0.3435], ["O", "4e", 0.0954, 0.5831, 0.1691], ["O", "4e", 0.2257, 0.6798, 0.8095], ["O", "4e", 0.3249, 0.1725, 0.1241], ["O", "4e", 0.3813, 0.6154, 0.5307]], "relaxed_in": "r²SCAN", "starting_structure": "a guess, made by putting other elements into another crystal's structure, and relaxing or resizing it with learned potentials"}, "ground_state": {"method": "r²SCAN", "program": "dft", "energy_above_hull_meV_per_atom": 21}, "notes_on_the_results": {"notes": ["By their coarse meshes of k-points, the list's energies can be several meV off.", "Spins are parallel out to 3.33 Å, and opposed in all of the Ag1–Ag2 pairs at 3.56 Å and in none at 3.78 Å.", "This is the lowest state found from 19 collinear starts. The list's distances and energies, per Ag, are from rougher runs with fewer k-points, on the structure relaxed from parallel spins. With the two compared states relaxed and with the full k-points, this state lies 2.1 meV per Ag below the state that parallel spins led to. The order that is lowest in the list ends 2.1 meV per Ag above this one. Some spins of a parallel start turned over by themselves, so there is no relaxed parallel state to compare with. The list leaves out further states, from +17.7 up.", "Without a U, the gap in r²SCAN of a compound with moments on an open d shell can be several times too narrow."]}}